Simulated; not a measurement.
{"material": "Cmcm TiSi₂(010) on Fm-3m MnS(100)", "family": "metals on semiconductors and insulators", "design": {"substrate": "MnS", "film": "TiSi2 Cmcm", "fit": 1}, "method": "One abrupt interface between two stoichiometric slabs in vacuum, at 0 K, with the film strained to the substrate. Indices are on the axes of each space group's standard setting. Each crystal was relaxed beforehand in r²SCAN+rVV10 in VASP. The learned potential PET-MAD ranked its faces and endings, and with D3 chose the arrangement, and but for magnetic metals and some other magnets set the film's thinning and inner displacements and each slab's far face, which DFT holds as they are. r²SCAN+rVV10 in our DFT code (PAW, 480 eV, dipole correction) relaxed up to 6 Å on each side of the interface, and the same atoms of each slab alone, for up to three pairs of endings. The values are those of the pair with the highest work of separation less the cost of its two cuts, which is the potential's less what the bare slabs gain in DFT. Band edges are those of the unstrained bulk crystals in HSE06, plus any spin–orbit shift from r²SCAN in VASP, lined up by the atoms' potentials in each slab's middle, and followed to the interface along any field there.", "check_against_measurements": {"summary": "The barriers were compared with published measurements on 249 pairs, whatever face was measured and with a pair's two barriers related by its measured gap, and were 0.45 eV off for electrons and 0.53 for holes (root mean square), with the largest misses on wide gaps. Their differences between two substrates under one metal beat predicting none, though for electrons only narrowly without the gaps of over 5 eV, but those between two metals on one substrate didn't: they were 0.44 eV off against 0.38, though 70% of those measured at 0.2 eV or more had the right sign. The works were compared with those of 62 pairs, mostly from liquid drops on ceramics or glass and then raised by 28% (the median by which the solid metals' calculated surface energies exceed their liquids' measured surface tensions), and were 0.76 J/m² too high on average, most of all on nitrides, SiC and diamond, and their differences were worse than predicting none (1.04 against 0.54 J/m²). The dipole is unchecked. Where two metals' barriers were calculated to differ by 0.65 eV or more, the measured difference was typically a third of that, so a ranking of metals is the calculation's, and may not hold in real contacts. The 25 electron barriers that were calculated at 0.6 eV or less, with 1.5 eV or more for holes, were 0.5 eV too low on average. About a fifth of the library was added after this comparison: most of its magnets, ordered alloys and semimetals, every crystal of over 24 atoms, and those with Pr, Nd or a noble gas. Eleven electron barriers with those metals, seven of them Cr's, were then 0.77 eV off, or 0.43 without Cr on BN, which was 2.2 eV too low. Three more were stopped unfinished.", "properties": {"electron barrier": {"bar": "missed, with an error in a change of substrate of 0.63 eV, against a bar of 0.40 and 1.31 for predicting no change", "least_change_taken_as_resolved": "0.65 eV"}, "hole barrier": {"bar": "missed, with an error in a change of substrate of 0.80 eV, against a bar of 0.40 and 1.71 for predicting no change", "least_change_taken_as_resolved": "0.8 eV"}}, "failed": {"a barrier's change between two metals on one substrate": "an error of 0.44 eV, against a bar of 0.40 and 0.38 for predicting no change", "work of separation": "an error in a change of 1.04 J/m², against a bar of 0.45 and 0.54 for predicting no change"}}, "known_limit": "Against measurements of liquid metals on crystals with a gap, this method's works of separation did worse than predicting no change. They are those of ideal, clean faces, and can be many times the measured ones, above all on diamond, SiC and nitrides. Our DFT code often warns that a k-mesh, which is shifted off Γ, lacks the crystal's symmetry. For 107 bulk crystals with that warning, the HSE06 gaps were within 0.1 eV of VASP's. Its effect on the slabs is untested.", "warnings": ["HSE06 can miss a magnet's gap by over 1 eV. It makes those of iron(III)'s and chromium(III)'s oxides too wide, and those of manganese(II)'s compounds too narrow.", "Nothing tests whether the two crystals would react, or whether this interface could be grown. Other faces, endings or oxygen contents can give very different values."], "substrate": {"formula": "MnS", "space_group": "Fm-3m", "lattice_lengths_A": [5.145, 5.145, 5.145], "face": "(100)", "cells_in_the_ending": 1, "outer_planes_before_relaxing": "Mn₂S₂, Mn₂S₂ at 2.6 Å", "hse06_gap_eV": 2.82, "r2scan_rvv10_gap_without_spin_orbit_coupling_eV": 1.64, "spin_orbit_coupling_included": false, "bare_ionisation_energy_eV": 5.33, "bare_electron_affinity_eV": 2.51}, "film": {"formula": "TiSi2", "space_group": "Cmcm", "lattice_lengths_A": [3.522, 13.501, 3.563], "face": "(010)", "cells_in_the_ending": 1, "outer_planes_before_relaxing": "Ti, Si at 0.6 Å, Si at 2.2 Å, Ti at 2.8 Å", "note": "The lattice lengths are the unstrained crystal's, and the bare levels the strained film's.", "bare_work_function_eV": 3.69}, "fit": "2 cells of TiSi₂(010) on 1 of MnS(100), with [001] along [011], in 26.5 Å² and 52 atoms; the film is strained by +3.1% and +2.3% in the plane and −1.2% along its normal", "values": {"electron_barrier_eV": 1.62, "hole_barrier_eV": 1.2, "work_of_separation_J_per_m2": 2.23, "shortest_distance_across_A": 2.42, "interface_dipole_eV": -0.43}, "standard_errors": {}, "definitions": {"electron_barrier_eV": "The substrate's conduction edge less the Fermi level.", "hole_barrier_eV": "The Fermi level less the substrate's valence edge.", "work_of_separation_J_per_m2": "The energy to part the interface into two relaxed slabs, with the film still strained.", "shortest_distance_across_A": "The shortest distance between an atom of the substrate and one of the film.", "interface_dipole_eV": "How far joining raises the film's levels against the substrate's, from where a common vacuum level puts them."}, "search": ["the learned potential PET-MAD, with D3's dispersion, relaxed 30 placings of 3 pairs of endings, and has a work of separation of 2.06 J/m² for this one", "MnS ends, before relaxing and in one cell of its face, in Mn₂S₂, Mn₂S₂ at 2.6 Å", "TiSi₂ ends, before relaxing and in one cell of its face, in Ti, Si at 0.6 Å, Si at 2.2 Å, Ti at 2.8 Å", "the potential has no spin, and was given Mg in place of Mn"], "other_endings": ["in the same DFT with TiSi₂ ending in Si, Ti at 0.6 Å, Si₂ at 2.6 Å, which ranks 1.06 J/m² behind: electron barrier 1.40 eV, hole barrier 1.42 eV, dipole +0.33 eV and work of separation 1.15 J/m² (its joined cell's furthest atom, of Si, moved 0.35 Å)", "in the same DFT with TiSi₂ ending in Si₂, Ti at 2.0 Å, Si at 2.6 Å, which ranks 1.16 J/m² behind: electron barrier 1.05 eV, hole barrier 1.76 eV, dipole +1.71 eV and work of separation 1.06 J/m² (its joined cell's furthest atom, of S, moved 0.45 Å)"], "bonding": "shortest distance across 2.42 Å (Ti–S, the film's atom first); contacts within 1.17 times their covalent radii and 0.7 Å of both atoms' shortest: Ti–S 7.6 per nm² at 2.42 Å, Si–Mn 7.6 per nm² at 2.50–2.74 Å", "magnetism": ["bulk MnS is antiferromagnetic, with 4.3 µB on Mn, which came lowest from 3 collinear starts in VASP's r²SCAN before it was relaxed, by 76 meV for each magnetic atom; longer and non-collinear orders weren't tried, and the real crystal's may differ", "in our DFT code's spheres, which differ from VASP's, its magnetic atoms nearest the interface have 3.9 to 4.2 µB on Mn, against 4.3 µB on Mn at the bare face; inside the slab they have 4.3 µB on Mn", "MnS's cells are counted as magnetic ones, and its slab's moments needn't cancel", "with spins started as in the bulk, the joined cell has −1.7 µB, and its parts 0.0"], "moments_of_the_structures_atoms_bohr_magnetons": [4.29, 0.03, -4.29, -0.03, 4.3, -0.01, -4.3, 0.01, 4.29, 0.0, -4.29, -0.0, 4.28, -0.0, -4.28, 0.0, 4.28, -0.0, -4.29, -0.0, 4.27, -0.01, -4.28, -0.01, 3.92, -0.04, -4.23, -0.01, -0.0, -0.0, -0.01, -0.0, 0.0, -0.01, -0.0, 0.01, -0.05, 0.01, 0.02, -0.32, -0.0, -0.0, -0.01, -0.0, 0.0, -0.02, -0.0, 0.01, -0.05, -0.0, -0.01, -0.36], "structure": {"cell_A": [[3.646, 0.0, 0.0], [0.0, 7.261, 0.0], [0.0, 0.0, 43.2]], "symbols": "Mn S Mn S Mn S Mn S Mn S Mn S Mn S Mn S Mn S Mn S Mn S Mn S Mn S Mn S Si Si Ti Si Si Ti Si Si Ti Si Si Ti Si Si Ti Si Si Ti Si Si Ti Si Si Ti", "substrate_atoms": 28, "positions_from_the_learned_potential_A": [[3.64, 3.57, 7.17], [1.82, 5.38, 6.98], [3.64, 7.2, 7.17], [1.82, 1.75, 6.98], [1.82, 5.38, 9.6], [3.65, 7.2, 9.68], [1.82, 1.75, 9.6], [3.65, 3.57, 9.69], [0.0, 7.2, 12.26], [1.82, 1.75, 12.26], [0.0, 3.57, 12.26], [1.82, 5.38, 12.26], [1.82, 1.77, 14.83], [0.0, 3.58, 14.83], [1.82, 5.4, 14.83], [0.0, 7.21, 14.83], [0.0, 3.6, 17.4], [1.82, 5.41, 17.4], [-0.0, 7.23, 17.4], [1.82, 1.78, 17.4], [1.82, 5.41, 19.95], [3.64, 7.23, 20.05], [1.82, 1.78, 19.95], [3.64, 3.6, 20.05], [3.64, 7.23, 22.62], [1.82, 1.78, 22.6], [3.64, 3.6, 22.62], [1.82, 5.41, 22.6], [3.65, 1.79, 36.22], [1.82, 3.6, 36.2], [3.64, 3.6, 34.21], [1.82, 1.79, 33.75], [3.64, 5.42, 32.14], [1.82, 3.6, 31.55], [3.65, 3.6, 29.62], [1.82, 1.79, 29.58], [3.65, 1.79, 27.64], [1.82, 3.6, 27.06], [3.65, 3.6, 25.47], [1.82, 5.41, 25.06], [3.65, 5.42, 36.22], [1.82, 7.23, 36.2], [3.64, 7.23, 34.21], [1.82, 5.42, 33.75], [3.64, 1.79, 32.14], [1.82, 7.23, 31.55], [3.65, 7.24, 29.62], [1.82, 5.42, 29.58], [3.65, 5.42, 27.64], [1.82, 7.23, 27.06], [0.0, 7.23, 25.47], [1.82, 1.78, 25.06]], "relaxed_positions_A": [[3.64, 3.57, 7.17], [1.82, 5.38, 6.98], [3.64, 7.2, 7.17], [1.82, 1.75, 6.98], [1.82, 5.38, 9.6], [3.65, 7.2, 9.68], [1.82, 1.75, 9.6], [3.65, 3.57, 9.69], [0.0, 7.2, 12.26], [1.82, 1.75, 12.26], [0.0, 3.57, 12.26], [1.82, 5.38, 12.26], [1.82, 1.77, 14.83], [0.0, 3.58, 14.83], [1.82, 5.4, 14.83], [0.0, 7.21, 14.83], [0.0, 3.6, 17.4], [1.82, 5.41, 17.4], [0.0, 7.23, 17.4], [1.82, 1.78, 17.4], [1.82, 5.47, 19.97], [3.65, 7.24, 19.99], [1.82, 1.78, 19.94], [3.65, 3.61, 20.02], [3.65, 7.24, 22.95], [1.82, 1.75, 22.53], [3.65, 3.61, 22.62], [1.82, 5.45, 22.53], [3.65, 1.79, 36.19], [1.82, 3.6, 36.17], [3.64, 3.6, 34.18], [1.82, 1.79, 33.73], [3.64, 5.42, 32.11], [1.82, 3.6, 31.53], [3.65, 3.6, 29.57], [1.82, 1.79, 29.55], [3.65, 1.79, 27.59], [1.82, 3.6, 26.94], [3.65, 3.6, 25.36], [1.82, 5.47, 24.95], [3.65, 5.42, 36.19], [1.82, 7.23, 36.17], [3.64, 7.23, 34.18], [1.82, 5.42, 33.73], [3.64, 1.79, 32.11], [1.82, 7.23, 31.53], [3.65, 7.23, 29.58], [1.82, 5.42, 29.55], [3.65, 5.42, 27.59], [1.82, 7.23, 27.0], [-0.0, 7.23, 25.46], [1.82, 1.73, 24.95]], "largest_force_eV_per_A": 0.034}, "run_times": ["structure search with the learned potential PET-MAD and D3 (52 atoms): 92 s on 16 vCPUs (Intel Xeon).", "r²SCAN+rVV10 potentials and edges of a bulk crystal in our DFT code (4 atoms): 8 s on 16 vCPUs (AMD EPYC).", "HSE06 band edges of a bulk crystal in our DFT code (4 atoms): 10 s on 16 vCPUs (Intel Xeon).", "r²SCAN+rVV10 relaxation of a slab in our DFT code, 7 runs (24 to 52 atoms): 22 to 301 s each on 16 vCPUs (AMD EPYC, Intel Xeon).", "r²SCAN+rVV10 single point of a slab in our DFT code, 7 runs (24 to 52 atoms): 16 to 443 s each on 16 vCPUs (AMD EPYC, Intel Xeon)."]}